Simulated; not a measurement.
{"reaction": "NbH3Cp2 + SiH2Cl2 → NbH2Cp2Cl + SiH3Cl", "what": "Exchange of ligands in the gas: H on Nb changes places with Cl on the Si of SiH2Cl2.", "abbreviations": {"Cp": "cyclopentadienyl, C5H5"}, "about": "One reaction of two uncharged molecules in the gas. The first is a precursor for atomic layer or chemical vapour deposition, a fragment of one or the product of its earlier exchanges, and the other a co-reactant, etchant, by-product or radical that it may meet. Such reactions run where doses overlap, and are only analogues of those on a surface. The reaction was listed by rule, so the same pair may react faster in another way, and its molecules may never have been made. Each is taken as a monomer, though some, such as BH3 and many of Al's, dimerise. Formulas show which atoms are joined, and no multiple bonds.", "method": {"program": "PySCF 2.15.1, in Gaussian basis sets with density fitting. Elements beyond Kr have scalar-relativistic core potentials, and lighter ones no relativity.", "search": "The learned potential OrbMol-v2 searched each molecule's shapes, conformers and spins. It sought the path from random guesses with the bonds half made, and by drawing the free molecules together, and followed each saddle down on both sides. Isomers of one complex are taken to interconvert freely.", "structures": "The lowest few forms of each molecule and the lowest path's saddles were relaxed in ωB97X-D3(BJ), in def2-TZVP with def2-SVP on C and H. So were that path's intermediates, and the reactants' complex and the deepest one where the potential binds them by over 34 kJ/mol, in one whole spin. That functional also gave the harmonic vibrations (by finite differences), the dipoles, the Mayer bond orders and the Hirshfeld charges, whose free atoms are spherical, spin-restricted Hartree–Fock ones.", "energies": "Single points on those structures in def2-TZVPD, with no counterpoise correction. ωB97M-V is the main method, and each molecule has the spin that is lowest in it. Open shells are unrestricted, and so is a singlet saddle, pair's complex or molecule with a partly filled d shell, where ωB97X-D3(BJ) finds that lower. Those states were tested for stability only in that functional, from which the others start. The d⁰ molecules of Cr, Ru and Os were tested too, unless a doubt says otherwise, but are taken as open shells only where all four functionals prefer that by 8 kJ/mol or more, since exact exchange favours it. Other singlet molecules are restricted and untested. r²SCAN has no exact exchange, and usually puts barriers too low. Spin–orbit coupling is left out, but for the levels of free O, OH and halogen atoms, which are from separate first-order PBE0 runs in our DFT code.", "thermal_terms": "Ideal gases at 1 bar, of rigid rotors with unscaled harmonic vibrations, each in one conformer. The entropy of modes under about 100 cm⁻¹ is damped by Grimme's formula. All the methods share these terms.", "rates": "Transition-state theory from the free reactants over each saddle, with Eckart's tunnelling. That is in series with their meeting, as hard spheres 5 Å across, and with the products' parting, by detailed balance with such a meeting (or for a single product, with its falling apart at kT/h). They're forward rates, in the limit of high pressure, with any complex in a steady state. An error of 10 kJ/mol changes one eightfold at 300 °C. The shared entropies' error can be tenfold too, and isn't in the spread."}, "known_errors": ["Against measurements on small molecules, ωB97M-V missed three of our five marks. Its reaction enthalpies are off by 7 kJ/mol on average (8%) in 27 cases with no transition metal, which passed, and by 20 (24%) in 14 with one, which missed. Its 16 rates of abstraction are off threefold on average, which passed. Its 12 other rates are off twentyfold, and their changes between like cases by 106%, which missed. The worst are its only two of transition metals: Ti(NMe2)4 with NH3 is ten million times too slow, for no known reason, and Fe(CO)4 with H2, which changes spin, 20,000 times too fast. Its 20 activation energies are off by 7 kJ/mol (42%), which missed. In that order CCSD(T), which lacks that Ti case, is off by 6%, 16%, elevenfold, eightfold and 21%. Four more cases have no calculated rate. Nearly all the rates are of silanes and germanes, and none is of Mo, W, Ru, Rh or Ir, nor of an exchange between centres, a silylation, an addition to an oxo or a transfer of O.", "In 47 random cases with a rate, most of them small, a separate search from other random starts gave one over ten times higher in 1 (2%), by 300,000 times, and over ten times lower in 2.", "DFT refines only the potential's lowest saddle for a stage, unless that fails. "], "molecules": {"NbH3Cp2": {"spin": "singlet", "reacting_bonds": ["Nb–H 1.74 Å, order 0.85"], "charges_e": ["Nb +0.41"], "dipole_D": 2.47, "symmetry_number": 2}, "SiH2Cl2": {"spin": "singlet", "reacting_bonds": ["Si–Cl 2.04 Å, order 1.18"], "charges_e": ["Si +0.35"], "dipole_D": 1.23, "symmetry_number": 2}, "NbH2Cp2Cl": {"spin": "singlet", "reacting_bonds": ["Nb–Cl 2.50 Å, order 0.84"], "charges_e": ["Nb +0.50"], "dipole_D": 5.44, "symmetry_number": 1}, "SiH3Cl": {"spin": "singlet", "reacting_bonds": ["Si–H 1.48 Å, order 0.95"], "charges_e": ["Si +0.34"], "dipole_D": 1.34, "symmetry_number": 3}}, "reaction_enthalpy_at_298_K_kJ_mol": {"ωB97M-V": 16.5, "PW6B95-D3(BJ)": 10.9, "PBE0-D3(BJ)": 16.0, "r²SCAN-D4": 15.7, "range": "5.6 kJ/mol, 38% of their mean size", "signs": "agree"}, "of_which_zero_point_kJ_mol": 0.5, "reaction_entropy_at_298_K_J_mol_K": -0.5, "ωB97M-V_reaction_free_energy_at_1_bar_kJ_mol": {"100 °C": 16.9, "200 °C": 17.1, "300 °C": 17.4, "400 °C": 17.8}, "paths": [{"whole_spin": "singlet", "tries": 256, "path": "The lowest found. A lower one may exist.", "stages": [{"imaginary_mode_cm-1": "128i", "enthalpy_over_the_free_reactants_at_298_K_kJ_mol": {"ωB97M-V": 92.7, "PW6B95-D3(BJ)": 71.9, "PBE0-D3(BJ)": 88.2, "r²SCAN-D4": 90.8, "range": "20.8 kJ/mol, 24% of their mean size", "signs": "agree"}, "of_which_zero_point_kJ_mol": 9.0, "entropy_at_298_K_J_mol_K": -168.0, "parting": ["Nb–H 2.35 Å, order 0.18", "Si–Cl 2.44 Å, order 0.48"], "forming": ["Nb–Cl 2.85 Å, order 0.50", "Si–H 1.48 Å, order 0.76"], "other_bonds_between_the_two": ["Nb–Si 3.42 Å, order 0.14"], "charge_on_the_first_reactants_atoms_e": 0.43, "structure_Å": "Nb 0.00 0.00 0.00; C -0.15 0.46 2.37; H 0.54 -0.01 3.08; C 0.03 1.72 1.76; H 0.90 2.36 1.86; C -1.09 1.97 0.91; H -1.22 2.84 0.27; C -1.97 0.86 1.03; H -2.92 0.75 0.50; C -1.40 -0.06 1.95; H -1.84 -0.99 2.27; C 0.32 -1.76 -1.71; H 0.95 -1.63 -2.59; C -1.07 -1.46 -1.62; H -1.69 -1.07 -2.43; C -1.50 -1.82 -0.32; H -2.52 -1.74 0.05; C -0.37 -2.29 0.40; H -0.37 -2.66 1.43; C 0.75 -2.27 -0.47; H 1.77 -2.59 -0.24; H 1.62 0.03 -1.70; H 1.59 -0.28 0.64; H -0.58 0.90 -1.35; Cl 3.81 -1.40 -2.29; Si 3.02 0.47 -1.54; H 3.51 1.39 -2.59; H 3.73 0.48 -0.25; Cl 1.63 2.26 -0.61"}]}], "rates": {"°C": [100, 200, 300, 400], "log10_rate_constant_cm3_per_molecule_and_s": {"ωB97M-V": [-28.2, -25.4, -23.5, -22.2], "PW6B95-D3(BJ)": [-25.3, -23.1, -21.6, -20.6], "PBE0-D3(BJ)": [-27.6, -24.9, -23.1, -21.8], "r²SCAN-D4": [-28.0, -25.2, -23.3, -22.0], "range": [2.9, 2.3, 1.9, 1.6]}, "ωB97M-V_log10_chance_per_collision": [-18.7, -15.9, -14.0, -12.7], "ωB97M-V_limited_at_300_°C_by": "a saddle", "ωB97M-V_tunnelling_factor_at_the_highest_saddle": [1.0, 1.0, 1.0, 1.0]}, "doubts": ["Some of these results are doubtful; see the notes after them."], "notes_on_the_results": {"doubts": ["On the potential the singlet saddle's descent towards the reactants stops in a strained form, about 30 kJ/mol over them. The way between the two wasn't sought, so the barrier may be higher."]}, "run_times": ["search over shapes, conformers and spins, with the learned potential OrbMol-v2, 4 runs (5 to 24 atoms): 12 to 205 s each on 4 vCPUs (AMD EPYC, Intel Xeon).", "ωB97X-D3(BJ) relaxations and vibrations, and single points in four functionals, in PySCF, 2 runs (24 atoms): 2,038 to 4,392 s each on 8 vCPUs (AMD EPYC, Intel Xeon).", "ωB97X-D3(BJ) relaxations and vibrations, and single points in four functionals, in PySCF, 2 runs (5 atoms): 37 to 66 s each on 4 vCPUs (AMD EPYC).", "search for a reaction's path, with the learned potential OrbMol-v2, 2 runs (29 atoms): 1,802 to 2,516 s each on 16 vCPUs (AMD EPYC).", "ωB97X-D3(BJ) saddle search and vibrations, and single points in four functionals, in PySCF (29 atoms): 3,962 s on 16 vCPUs (Intel Xeon)."]}